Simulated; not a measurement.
{"material": "P4/mmm TiAl(110) on Pm-3m SrTiO₃(100)", "family": "metals on semiconductors and insulators", "design": {"substrate": "SrTiO3", "film": "TiAl", "fit": 1}, "method": "One abrupt interface between two stoichiometric slabs in vacuum, at 0 K, with the film strained to the substrate. Indices are on the axes of each space group's standard setting. Each crystal was relaxed beforehand in r²SCAN+rVV10 in VASP. The learned potential PET-MAD ranked its faces and endings, and with D3 chose the arrangement, and but for magnetic metals and some other magnets set the film's thinning and inner displacements and each slab's far face, which DFT holds as they are. r²SCAN+rVV10 in our DFT code (PAW, 480 eV, dipole correction) relaxed up to 6 Å on each side of the interface, and the same atoms of each slab alone, for up to three pairs of endings. The values are those of the pair with the highest work of separation less the cost of its two cuts, which is the potential's less what the bare slabs gain in DFT. Band edges are those of the unstrained bulk crystals in HSE06, plus any spin–orbit shift from r²SCAN in VASP, lined up by the atoms' potentials in each slab's middle, and followed to the interface along any field there.", "check_against_measurements": {"summary": "The barriers were compared with published measurements on 249 pairs, whatever face was measured and with a pair's two barriers related by its measured gap, and were 0.45 eV off for electrons and 0.53 for holes (root mean square), with the largest misses on wide gaps. Their differences between two substrates under one metal beat predicting none, though for electrons only narrowly without the gaps of over 5 eV, but those between two metals on one substrate didn't: they were 0.44 eV off against 0.38, though 70% of those measured at 0.2 eV or more had the right sign. The works were compared with those of 62 pairs, mostly from liquid drops on ceramics or glass and then raised by 28% (the median by which the solid metals' calculated surface energies exceed their liquids' measured surface tensions), and were 0.76 J/m² too high on average, most of all on nitrides, SiC and diamond, and their differences were worse than predicting none (1.04 against 0.54 J/m²). The dipole is unchecked. Where two metals' barriers were calculated to differ by 0.65 eV or more, the measured difference was typically a third of that, so a ranking of metals is the calculation's, and may not hold in real contacts. The 25 electron barriers that were calculated at 0.6 eV or less, with 1.5 eV or more for holes, were 0.5 eV too low on average. About a fifth of the library was added after this comparison: most of its magnets, ordered alloys and semimetals, every crystal of over 24 atoms, and those with Pr, Nd or a noble gas. Eleven electron barriers with those metals, seven of them Cr's, were then 0.77 eV off, or 0.43 without Cr on BN, which was 2.2 eV too low. Three more were stopped unfinished.", "properties": {"electron barrier": {"bar": "missed, with an error in a change of substrate of 0.63 eV, against a bar of 0.40 and 1.31 for predicting no change", "least_change_taken_as_resolved": "0.65 eV"}, "hole barrier": {"bar": "missed, with an error in a change of substrate of 0.80 eV, against a bar of 0.40 and 1.71 for predicting no change", "least_change_taken_as_resolved": "0.8 eV"}}, "failed": {"a barrier's change between two metals on one substrate": "an error of 0.44 eV, against a bar of 0.40 and 0.38 for predicting no change", "work of separation": "an error in a change of 1.04 J/m², against a bar of 0.45 and 0.54 for predicting no change"}}, "known_limit": "Against measurements of liquid metals on crystals with a gap, this method's works of separation did worse than predicting no change. They are those of ideal, clean faces, and can be many times the measured ones, above all on diamond, SiC and nitrides.", "warnings": ["Nothing tests how far the two crystals would react in time, or whether this interface could be grown. Other faces, endings or oxygen contents can give very different values."], "caution": "Some of these results are doubtful; see the notes after them.", "substrate": {"formula": "SrTiO3", "space_group": "Pm-3m", "lattice_lengths_A": [3.902, 3.902, 3.902], "face": "(100)", "cells_in_the_ending": 1, "outer_planes_before_relaxing": "TiO₂, SrO at 2.0 Å", "on_the_relaxed_bare_face": "each element's outermost atom lies at a depth of 0.0 Å for O, 0.1 Å for Ti and 1.8 Å for Sr", "hse06_gap_eV": 3.34, "r2scan_rvv10_gap_without_spin_orbit_coupling_eV": 2.27, "spin_orbit_coupling_included": true, "bare_ionisation_energy_eV": 7.15, "bare_electron_affinity_eV": 3.82}, "film": {"formula": "TiAl", "space_group": "P4/mmm", "lattice_lengths_A": [2.806, 2.806, 4.061], "face": "(110)", "cells_in_the_ending": 1, "outer_planes_before_relaxing": "TiAl, TiAl at 2.0 Å", "on_the_relaxed_bare_face": "each element's outermost atom lies at a depth of 0.0 Å for Al and 0.0 Å for Ti", "note": "The lattice lengths are the unstrained crystal's, and the bare levels the strained film's.", "bare_work_function_eV": 4.21}, "fit": "1 cell of TiAl(110) on 1 of SrTiO₃(100), with [001] along [010], in 15.2 Å² and 37 atoms; the film is strained by −1.7% and −3.9% in the plane and +3.0% along its normal", "values": {"electron_barrier_eV": 0.21, "hole_barrier_eV": 3.13, "work_of_separation_J_per_m2": 2.44, "shortest_distance_across_A": 2.01, "interface_dipole_eV": 0.18}, "standard_errors": {"electron_barrier_eV": 0.2, "hole_barrier_eV": 0.2, "interface_dipole_eV": 0.2}, "definitions": {"electron_barrier_eV": "The substrate's conduction edge less the Fermi level.", "hole_barrier_eV": "The Fermi level less the substrate's valence edge.", "work_of_separation_J_per_m2": "The energy to part the interface into two relaxed slabs, with the film still strained.", "shortest_distance_across_A": "The shortest distance between an atom of the substrate and one of the film.", "interface_dipole_eV": "How far joining raises the film's levels against the substrate's, from where a common vacuum level puts them.", "standard_errors": "Rough allowances for tied endings, a field in a slab, charge in r²SCAN's bands or a semimetal's gap on the k-mesh. They aren't statistical, and leave out the method's own error."}, "search": ["the learned potential PET-MAD, with D3's dispersion, relaxed 32 placings of 2 pairs of endings, and has a work of separation of 2.56 J/m² for this one", "SrTiO₃ ends, before relaxing and in one cell of its face, in TiO₂, SrO at 2.0 Å", "TiAl ends, before relaxing and in one cell of its face, in TiAl, TiAl at 2.0 Å", "TiAl's (110) is (100) on the fcc-like axes that are often used for it"], "other_endings": ["in the same DFT with SrTiO₃ ending in SrO, TiO₂ at 2.0 Å, which ranks 0.44 J/m² behind: electron barrier 0.17 eV, hole barrier 3.17 eV, dipole +2.78 eV and work of separation 2.01 J/m², with a bare ionisation energy of 4.60 eV for SrTiO₃ and Ti–O nearest across (its joined cell's furthest atom, of Ti, moved 0.48 Å; less sure, for charge in r²SCAN's own bands)"], "bonding": "shortest distance across 2.01 Å (Ti–O, the film's atom first); contacts within 1.17 times their covalent radii and 0.7 Å of both atoms' shortest: Ti–O 6.6 per nm² at 2.01 Å, Al–O 6.6 per nm² at 2.03 Å", "structure": {"cell_A": [[3.902, 0.0, 0.0], [0.0, 3.902, 0.0], [0.0, 0.0, 43.2]], "symbols": "Sr O Ti O O Sr O Ti O O Sr O Ti O O Sr O Ti O O Sr O Ti O O Ti Al Ti Al Ti Al Ti Al Ti Al Ti Al", "substrate_atoms": 25, "positions_from_the_learned_potential_A": [[0.0, 0.0, 6.91], [1.95, 1.95, 6.7], [1.95, 1.95, 8.6], [3.9, 1.95, 8.65], [1.95, 3.9, 8.65], [0.0, 0.0, 10.66], [1.95, 1.95, 10.62], [1.95, 1.95, 12.55], [0.0, 1.95, 12.55], [1.95, 0.0, 12.55], [0.0, 0.0, 14.5], [1.95, 1.95, 14.5], [1.95, 1.95, 16.45], [0.0, 1.95, 16.45], [1.95, 0.0, 16.45], [0.0, 0.0, 18.4], [1.95, 1.95, 18.4], [1.95, 1.96, 20.33], [0.0, 1.95, 20.37], [1.95, 3.9, 20.37], [3.9, 0.0, 22.26], [1.95, 1.95, 22.31], [1.95, 1.96, 24.24], [0.0, 1.97, 24.37], [1.95, 0.01, 24.36], [3.9, 0.0, 36.49], [1.95, 1.96, 36.5], [3.9, 1.96, 34.46], [1.95, 0.01, 34.5], [0.0, 0.01, 32.43], [1.95, 1.96, 32.43], [0.0, 1.96, 30.42], [1.95, 0.01, 30.41], [0.0, 0.01, 28.38], [1.95, 1.96, 28.39], [0.0, 1.96, 26.38], [1.95, 0.01, 26.33]], "relaxed_positions_A": [[0.0, 0.0, 6.91], [1.95, 1.95, 6.7], [1.95, 1.95, 8.6], [3.9, 1.95, 8.65], [1.95, 3.9, 8.65], [0.0, 0.0, 10.66], [1.95, 1.95, 10.62], [1.95, 1.95, 12.55], [0.0, 1.95, 12.55], [1.95, 0.0, 12.55], [0.0, 0.0, 14.5], [1.95, 1.95, 14.5], [1.95, 1.95, 16.45], [0.0, 1.95, 16.45], [1.95, 0.0, 16.45], [0.0, 0.0, 18.4], [1.95, 1.95, 18.4], [1.95, 1.95, 20.33], [0.0, 1.95, 20.38], [1.95, 3.9, 20.37], [3.9, 0.0, 22.29], [1.95, 1.95, 22.32], [1.95, 1.95, 24.22], [0.0, 1.95, 24.42], [1.95, 0.0, 24.29], [3.9, 0.0, 36.54], [1.95, 1.96, 36.55], [3.9, 1.96, 34.51], [1.95, 0.01, 34.55], [0.0, 0.01, 32.48], [1.95, 1.96, 32.48], [0.0, 1.96, 30.45], [1.95, 0.01, 30.43], [0.0, 0.01, 28.41], [1.95, 1.96, 28.43], [0.0, 1.96, 26.44], [1.95, 0.01, 26.31]], "largest_force_eV_per_A": 0.027}, "notes_on_the_results": {"warnings": ["The Fermi level has reached r²SCAN's own conduction band, whose carriers hold it back, so the barriers are less sure. The edges are read just behind the relaxed atoms."]}, "run_times": ["structure search with the learned potential PET-MAD and D3 (37 atoms): 138 s on 16 vCPUs (AMD EPYC).", "r²SCAN+rVV10 potentials and edges of a bulk crystal in our DFT code (5 atoms): 4 s on 16 vCPUs (AMD EPYC).", "HSE06 band edges of a bulk crystal in our DFT code (5 atoms): 5 s on 16 vCPUs (Intel Xeon).", "r²SCAN+rVV10 relaxation of a slab in our DFT code, 5 runs (12 to 37 atoms): 21 to 79 s each on 16 vCPUs (AMD EPYC, Intel Xeon).", "r²SCAN+rVV10 single point of a slab in our DFT code, 5 runs (12 to 37 atoms): 6 to 64 s each on 16 vCPUs (AMD EPYC)."]}